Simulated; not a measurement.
{"series": "Adsorption of AlMe3 on β-Ga₂O₃(010), beyond DFT", "what_changes": "how the surface is ended", "about": "These values are gathered from the members' own records, and the series may have further members that aren't given here. A pair of members is compared in the methods that have both. The methods disagree on it if two put it in opposite orders, each by more than any stated margin, and it's otherwise too close to tell if one is within that margin. Signs are counted likewise. A percentage is null where the mean size is within the margin. Agreement between methods doesn't show that they're right.", "quantities": [{"quantity": "adsorption energy, in eV", "methods_and_checks": ["Plane-wave PAW DFT, with one adsorbate in a periodic slab's cell. A learned potential proposed the poses, r²SCAN+rVV10 relaxed the best, and the other functionals took its lowest structure, which they relaxed again on metals and left as it was elsewhere, so another form may be lower in them. Each value is for the lowest structure found in which the adsorbate stays whole, counted from the clean slab and the free adsorbate, and is negative for binding. A member that reacted in every start, or in effect in its lowest structure, is missing. Reactions weren't searched for and no barrier was calculated, so a member with no remark on a lower product may be only metastable too. Members can also differ in their cell, as each one's coverage shows, and unlike surfaces in their slab's thickness and in how fully they're ended. The methods beyond DFT are single points on r²SCAN+rVV10's structures. The RPA takes the whole slab and PBEsol's orbitals, and rSE adds renormalised single excitations. A CCSD(T)-corrected value is RPA+rSE's on the slab, or failing that r²SCAN+rVV10's, plus CCSD(T)'s difference from it on a capped cluster."], "members": [{"member": "bare β-Ga₂O₃(010)", "note": "0.7 per nm²; Al bonded to the surface's O at 1.76 Å, with 1 Al–C bond much stretched; counted from a metastable form of the clean slab; counted from the monomer, though its vapour can be largely dimers; the search also met a lower product of a reaction, at -4.84 eV in r²SCAN+rVV10; in r²SCAN+rVV10 its class is unchecked against measurements; its own record has a doubt; in RPA+rSE its class is unchecked against measurements", "RPA+rSE": -2.49, "RPA": -2.35, "r²SCAN+rVV10": -2.72, "rev-vdW-DF2": -2.31, "RPBE-D3": -2.09, "HSE06-D3": -2.7, "ωB97M-V": -2.73}, {"member": "fluorinated β-Ga₂O₃(010), with 2.9 terminal F and 8.7 bridging F per nm²", "note": "0.7 per nm²; Al bonded to the surface's F at 1.74 Å, with 1 Al–C bond much stretched; counted from a metastable form of the clean slab; counted from the monomer, though its vapour can be largely dimers; the search also met a lower product of a reaction, at -3.66 eV in r²SCAN+rVV10; in r²SCAN+rVV10 its class is unchecked against measurements; its own record has a doubt; in RPA+rSE its class is unchecked against measurements", "RPA+rSE": -1.92, "RPA": -1.78, "rev-vdW-DF2": -1.87, "RPBE-D3": -1.66, "HSE06-D3": -2.04, "ωB97M-V": -2.11}, {"member": "hydroxylated β-Ga₂O₃(010), with 5.8 terminal OH and 5.8 bridging OH per nm²", "note": "0.7 per nm²; Al bonded to the surface's O at 1.91 Å; counted from a metastable form of the clean slab; counted from the monomer, though its vapour can be largely dimers; the search also met a lower product of a reaction, at -2.62 eV in r²SCAN+rVV10; in r²SCAN+rVV10 its class is unchecked against measurements; in RPA+rSE its class is unchecked against measurements", "RPA+rSE": -1.48, "RPA": -1.26, "r²SCAN+rVV10": -1.57, "rev-vdW-DF2": -1.31, "RPBE-D3": -1.29, "HSE06-D3": -1.54, "ωB97M-V": -1.53}]}]}